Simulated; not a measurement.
{"film": "amorphous Ga–Zn oxide (Ga:Zn = 1:2)", "defect": "an added N₂ molecule", "method": "Plane-wave PAW DFT in our DFT code, at the one k-point (¼, ¼, ¼) and at the film's own fixed lattice. r²SCAN found the structures, with the middle of a smooth cutoff at 330 eV in the searches and then at 540 eV. HSE06, DD-PBE0 and HISS are single points at those structures, at 510 eV. DD-PBE0 has 1/ε∞ = 0.302 of exact exchange, by the film's calculated ε∞, and HISS is a double range-separated hybrid. An even number of electrons was relaxed without spin, and then tested for a lower magnetic state in r²SCAN, but not in the hybrids. \"HSE06, relaxed\" is no single point, but has each structure converged again in HSE06. At each charge DFT relaxed starting structures about the site. Where a first round of those gave a form of the wanted sort, with an even number of electrons, a learned potential proposed more. The lowest form of that sort was taken, which needn't be the lowest in the cell. Where hops were searched, it then settled, step by step, into any lower minimum that it reaches with its charge kept, either over less than 0.2 eV or, if that minimum is no hop away, by a way no higher than its lowest hop. The film wasn't annealed about it. Only whole, neutral N₂ was searched. The first starts lay within about 3.5 Å of the chosen O, and were followed wherever they relaxed to. No dispersion correction was added, which would lower a molecule's energy in the film. Its turning and rattling are treated as harmonic vibrations, which is crude in a wide void. A formation energy counts from the free molecule at rest. A site that has no such form, as one that traps nothing, has no value. Two sites that lead to one form count once. Each quantity is over the sites that have it in all the methods shown, if there are at least four, and a method that lacks over a fifth of its sites isn't shown. Any groups are by the metals about the defect's anion, or for a level or a filling about the O that was taken out.", "film's_making": "The film is modelled by 7 cubic, periodic and stoichiometric cells of 156 atoms, with no surface and no hydrogen of their own. A learned potential cooled each from a melt, at 30 K/ps from 1,900 to 700 K, at no pressure. Most compositions were cooled more slowly, but those like this one then tend to crystallise. 1 more of this film's cells was dropped for beginning to crystallise. r²SCAN relaxed the cells to zero pressure, though a cube keeps a shear stress of about 1 GPa, and aged them: it put a vacancy (neutral, and +2) or a proton at each O, or a hydride beside each metal atom, relaxed, undid that and relaxed again, and kept any form that was over 0.04 eV lower with no O–O or metal–metal bond. A wider search can still find lower ones. A sputtered or ALD film isn't made so, and its structure may differ.", "known_errors": {"levels": "At 30 sites of ten such defects in three compositions, r²SCAN's search was repeated with up to twice the starts and other random shakes. Of their 55 forms, 51 kept their energy within 0.05 eV. The other four differed by 0.3 to 0.5 eV (20 to 35% of r²SCAN's mean gap), two each way, so a search can miss a lower form. In cells four times as large, relaxed again in r²SCAN at the lower cutoff and with no new search, 55 formation energies moved by 0.13 eV, and 39 levels by 0.12 (root mean squares; both about 9% of that gap). Those of charged added O, of two holes and of two trapped electrons moved by up to 0.5. At the same structures, 16 r²SCAN levels differed in VASP by 0.04 eV, and 47 formation energies by 0.08 (root mean squares; 3 and 6% of that gap)."}, "lab_check": {"levels": "No energy or level of this defect in an amorphous film was compared with a measurement, so those and their trends with composition are unchecked."}, "density_g/cm³": 5.14, "sites": "7 in 7 cells, each an O that was chosen beside its cell's widest void", "of_which_had_their_hops_searched,_and_so_could_settle_lower": 7, "mean_gap_eV": {"r²SCAN": 1.54, "HSE06": 2.76, "DD-PBE0": 3.98, "HISS": 3.67, "HSE06, relaxed": 2.79}, "the formation energy at charge 0, in eV": {"sites": 7, "mean": {"r²SCAN": 0.26, "HSE06": 0.59, "DD-PBE0": 0.55, "HISS": 0.48, "HSE06, relaxed": 0.59}, "standard_deviation": {"r²SCAN": 0.25, "HSE06": 0.29, "DD-PBE0": 0.28, "HISS": 0.29, "HSE06, relaxed": 0.28}, "least": {"r²SCAN": -0.01, "HSE06": 0.24, "DD-PBE0": 0.2, "HISS": 0.1, "HSE06, relaxed": 0.24}, "most": {"r²SCAN": 0.65, "HSE06": 0.99, "DD-PBE0": 0.96, "HISS": 0.91, "HSE06, relaxed": 0.98}}}